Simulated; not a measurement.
{"material": "P-3m1 Mg₃Sb₂(0001) on C2/c VS₄(11-1)", "family": "junctions of semiconductors and insulators", "design": {"substrate": "VS4", "film": "Mg3Sb2", "fit": 1}, "method": "One abrupt interface between two stoichiometric slabs in vacuum, at 0 K, with the film strained to the substrate. Indices are on the axes of each space group's standard setting. Each crystal was relaxed beforehand in r²SCAN+rVV10 in VASP. The learned potential PET-MAD ranked its faces and endings, and with D3 chose the arrangement, and but for magnetic metals and some other magnets set the film's thinning and inner displacements and each slab's far face, which DFT holds as they are. r²SCAN+rVV10 in our DFT code (PAW, 480 eV, dipole correction) relaxed up to 6 Å on each side of the interface, and the same atoms of each slab alone, for up to three pairs of endings. The values are those of the pair with the highest work of separation less the cost of its two cuts, which is the potential's less what the bare slabs gain in DFT. Band edges are those of the unstrained bulk crystals in HSE06, plus any spin–orbit shift from r²SCAN in VASP, lined up by the atoms' potentials in each slab's middle, and followed to the interface along any field there.", "check_against_measurements": {"summary": "The valence offsets were compared with published measurements on 103 pairs, whatever face was measured, and the conduction offsets on 40, many of them derived from measured gaps. They were 0.91 and 0.93 eV off (root mean square). Half of the valence offsets were within 0.38 eV, but 19 missed by over 1 eV, and the worst by 3.9 eV. Sorted afterwards, those with a face that is said to be made neutral by a partly filled plane, or with a warning of a field, did no better than predicting no change, and those with a gap of over 6 eV were about 1.2 eV off. The work and the dipole are unchecked. About a fifth of the library was added after this comparison: most of its magnets, ordered alloys and semimetals, every crystal of over 24 atoms, and those with Pr, Nd or a noble gas.", "properties": {"valence offset": {"bar": "missed, with a mean error in a change of 0.92 eV, against a bar of 0.35 and 1.76 for predicting no change", "least_change_taken_as_resolved": "0.95 eV"}, "conduction offset": {"bar": "missed, with a mean error in a change of 0.70 eV, against a bar of 0.35 and 1.42 for predicting no change", "least_change_taken_as_resolved": "0.95 eV"}}}, "warnings": ["Nothing tests how far the two crystals would react in time, or whether this interface could be grown. Other faces, endings or oxygen contents can give very different values."], "caution": "Some of these results are doubtful; see the notes after them.", "substrate": {"formula": "VS4", "space_group": "C2/c", "lattice_lengths_A": [12.632, 10.431, 6.786], "face": "(11-1)", "cells_in_the_ending": 1, "outer_planes_before_relaxing": "S₃, S₂ at 0.6 Å, S₃ at 1.1 Å, V₄ at 1.9 Å", "on_the_relaxed_bare_face": "each element's outermost atom lies at a depth of 0.0 Å for S and 1.9 Å for V", "hse06_gap_eV": 1.56, "r2scan_rvv10_gap_without_spin_orbit_coupling_eV": 1.04, "spin_orbit_coupling_included": false, "bare_ionisation_energy_eV": 5.35, "bare_electron_affinity_eV": 3.8}, "film": {"formula": "Mg3Sb2", "space_group": "P-3m1", "lattice_lengths_A": [4.559, 4.559, 7.203], "face": "(0001)", "cells_in_the_ending": 1, "outer_planes_before_relaxing": "Mg, Sb at 1.0 Å, Mg at 2.6 Å", "on_the_relaxed_bare_face": "each element's outermost atom lies at a depth of 0.0 Å for Mg and 0.8 Å for Sb", "note": "The lattice lengths are the unstrained crystal's, and the bare levels the strained film's.", "hse06_gap_eV": 0.52, "r2scan_rvv10_gap_without_spin_orbit_coupling_eV": 0.54, "spin_orbit_coupling_included": true, "bare_ionisation_energy_eV": 4.2, "bare_electron_affinity_eV": 3.69}, "fit": "4 cells of Mg₃Sb₂(0001) on 1 of VS₄(11-1), with [1-100] along [1-10], in 73.8 Å² and 160 atoms; the film is strained by +4.5% and −1.9% in the plane and −0.7% along its normal", "values": {"valence_offset_eV": 1.32, "conduction_offset_eV": 0.28, "work_of_separation_J_per_m2": 0.4, "shortest_distance_across_A": 2.68, "interface_dipole_eV": 0.17, "alignment": "staggered (type II), with the lower conduction edge in VS₄ and the higher valence edge in Mg₃Sb₂"}, "standard_errors": {}, "definitions": {"valence_offset_eV": "The film's valence edge less the substrate's.", "conduction_offset_eV": "The film's conduction edge less the substrate's.", "work_of_separation_J_per_m2": "The energy to part the interface into two relaxed slabs, with the film still strained.", "shortest_distance_across_A": "The shortest distance between an atom of the substrate and one of the film.", "interface_dipole_eV": "How far joining raises the film's levels against the substrate's, from where a common vacuum level puts them."}, "search": ["the learned potential PET-MAD, with D3's dispersion, relaxed 32 placings, and has a work of separation of 0.50 J/m² for this one", "VS₄ ends, before relaxing and in one cell of its face, in S₃, S₂ at 0.6 Å, S₃ at 1.1 Å, V₄ at 1.9 Å", "Mg₃Sb₂ ends, before relaxing and in one cell of its face, in Mg, Sb at 1.0 Å, Mg at 2.6 Å"], "other_endings": [], "bonding": "shortest distance across 2.68 Å (Mg–S, the film's atom first); contacts within 1.17 times their covalent radii and 0.7 Å of both atoms' shortest: Mg–S 5.4 per nm² at 2.68–2.82 Å", "structure": {"cell_A": [[8.191, 0.0, 0.0], [0.386, 9.016, 0.0], [0.0, 0.0, 64.0]], "symbols": "S S S S S S S S V V V V S S S S S S S S S S S S S S S S V V V V S S S S S S S S S S S S S S S S V V V V S S S S S S S S S S S S S S S S V V V V S S S S S S S S Mg Sb Mg Sb Mg Mg Sb Mg Sb Mg Mg Sb Mg Sb Mg Mg Sb Mg Sb Mg Mg Sb Mg Sb Mg Mg Sb Mg Sb Mg Mg Sb Mg Sb Mg Mg Sb Mg Sb Mg Mg Sb Mg Sb Mg Mg Sb Mg Sb Mg Mg Sb Mg Sb Mg Mg Sb Mg Sb Mg Mg Sb Mg Sb Mg Mg Sb Mg Sb Mg Mg Sb Mg Sb Mg Mg Sb Mg Sb Mg", "substrate_atoms": 80, "positions_from_the_learned_potential_A": [[8.23, 4.47, 7.43], [1.7, 1.77, 7.42], [4.49, 8.75, 7.46], [3.17, 3.03, 8.01], [5.24, 5.63, 8.07], [7.13, 3.15, 8.49], [3.03, 7.84, 8.52], [7.68, 7.79, 8.53], [7.26, 5.57, 9.3], [1.18, 3.15, 9.29], [2.95, 1.05, 9.3], [5.44, 7.63, 9.32], [5.03, 5.41, 10.07], [1.48, 5.37, 10.07], [5.19, 1.03, 10.1], [7.47, 7.57, 10.54], [0.95, 1.18, 10.59], [8.23, 4.45, 11.15], [2.45, 2.43, 11.16], [4.46, 8.75, 11.17], [1.91, 7.7, 12.97], [3.53, 5.01, 12.98], [5.95, 3.01, 12.98], [5.02, 6.27, 13.52], [7.11, 8.91, 13.58], [0.79, 6.42, 14.05], [4.52, 2.08, 14.06], [0.98, 2.04, 14.1], [0.93, 8.84, 14.83], [3.04, 6.4, 14.83], [4.82, 4.32, 14.84], [6.93, 1.88, 14.84], [6.88, 8.68, 15.58], [3.34, 8.64, 15.61], [7.07, 4.29, 15.62], [0.75, 1.81, 16.1], [2.84, 4.45, 16.15], [1.91, 7.71, 16.69], [4.33, 5.71, 16.69], [5.95, 3.01, 16.7], [3.46, 1.95, 18.59], [5.47, 8.28, 18.6], [7.89, 6.27, 18.61], [6.57, 0.52, 19.14], [0.47, 3.16, 19.2], [2.34, 0.67, 19.68], [6.46, 5.34, 19.69], [2.92, 5.31, 19.72], [2.48, 3.09, 20.45], [4.59, 0.65, 20.46], [6.76, 7.58, 20.47], [0.67, 5.15, 20.47], [0.24, 2.93, 21.2], [4.89, 2.89, 21.24], [0.82, 7.56, 21.25], [2.68, 5.08, 21.72], [4.78, 7.71, 21.78], [3.46, 1.96, 22.31], [6.27, 8.97, 22.32], [7.89, 6.28, 22.33], [5.32, 5.25, 24.18], [6.99, 2.53, 24.08], [1.19, 0.48, 24.15], [0.33, 3.77, 24.63], [2.32, 6.37, 24.83], [4.26, 3.95, 25.31], [8.32, 8.59, 25.24], [4.79, 8.57, 25.27], [4.34, 6.37, 26.07], [6.53, 3.89, 25.92], [8.23, 1.82, 25.96], [2.55, 8.38, 26.03], [2.11, 6.19, 26.84], [6.72, 6.1, 26.81], [2.28, 1.79, 26.76], [4.55, 8.38, 27.3], [6.21, 1.98, 27.25], [5.24, 5.38, 28.06], [7.77, 3.23, 27.8], [1.13, 0.5, 27.84], [2.4, 7.89, 56.58], [0.66, 1.19, 55.98], [3.88, 1.05, 54.12], [2.73, 7.71, 52.59], [1.03, 1.0, 51.59], [2.74, 7.7, 49.67], [1.03, 0.99, 48.68], [3.79, 0.97, 47.06], [2.74, 7.71, 45.42], [1.03, 1.0, 44.44], [2.74, 7.7, 42.51], [1.03, 0.99, 41.53], [3.79, 0.97, 39.9], [2.74, 7.71, 38.27], [1.03, 1.0, 37.29], [2.74, 7.7, 35.36], [1.01, 0.99, 34.35], [4.28, 0.66, 32.3], [3.32, 7.4, 30.95], [1.47, 0.74, 30.45], [2.21, 3.38, 56.58], [0.85, 5.69, 55.98], [4.08, 5.56, 54.12], [2.54, 3.2, 52.59], [1.23, 5.5, 51.59], [2.54, 3.19, 49.67], [1.22, 5.49, 48.68], [3.98, 5.47, 47.06], [2.55, 3.2, 45.42], [1.23, 5.5, 44.44], [2.54, 3.19, 42.51], [1.22, 5.49, 41.53], [3.98, 5.47, 39.9], [2.55, 3.2, 38.27], [1.23, 5.5, 37.29], [2.54, 3.19, 35.36], [1.25, 5.53, 34.41], [4.7, 5.38, 32.55], [3.24, 2.89, 30.85], [1.73, 5.14, 31.4], [6.4, 5.63, 56.58], [5.04, 7.95, 55.98], [8.27, 7.82, 54.12], [6.73, 5.45, 52.59], [5.42, 7.76, 51.59], [6.73, 5.45, 49.67], [5.42, 7.75, 48.68], [8.17, 7.73, 47.06], [6.74, 5.45, 45.42], [5.42, 7.76, 44.44], [6.73, 5.45, 42.51], [5.42, 7.75, 41.53], [8.17, 7.73, 39.9], [6.74, 5.45, 38.27], [5.42, 7.76, 37.29], [6.73, 5.45, 35.36], [5.4, 7.76, 34.44], [8.01, 7.65, 32.91], [7.19, 5.1, 31.18], [5.85, 7.21, 29.82], [6.21, 1.13, 56.58], [4.85, 3.44, 55.98], [8.08, 3.31, 54.12], [6.54, 0.95, 52.59], [5.22, 3.25, 51.59], [6.54, 0.94, 49.67], [5.22, 3.24, 48.68], [7.98, 3.22, 47.06], [6.54, 0.94, 45.42], [5.22, 3.25, 44.44], [6.54, 0.94, 42.51], [5.22, 3.24, 41.53], [7.98, 3.22, 39.9], [6.54, 0.94, 38.27], [5.22, 3.25, 37.29], [6.54, 0.94, 35.36], [5.19, 3.23, 34.45], [7.5, 2.7, 32.71], [6.87, 0.5, 30.85], [5.78, 3.04, 29.76]], "relaxed_positions_A": [[8.23, 4.47, 7.43], [1.7, 1.77, 7.42], [4.49, 8.75, 7.46], [3.17, 3.03, 8.01], [5.24, 5.63, 8.07], [7.13, 3.15, 8.49], [3.03, 7.84, 8.52], [7.68, 7.79, 8.53], [7.26, 5.57, 9.3], [1.18, 3.15, 9.29], [2.95, 1.05, 9.3], [5.44, 7.63, 9.32], [5.03, 5.41, 10.07], [1.48, 5.37, 10.07], [5.19, 1.03, 10.1], [7.47, 7.57, 10.54], [0.95, 1.18, 10.59], [8.23, 4.45, 11.15], [2.45, 2.43, 11.16], [4.46, 8.75, 11.17], [1.91, 7.7, 12.97], [3.53, 5.01, 12.98], [5.95, 3.01, 12.98], [5.02, 6.27, 13.52], [7.11, 8.91, 13.58], [0.79, 6.42, 14.05], [4.52, 2.08, 14.06], [0.98, 2.04, 14.1], [0.93, 8.84, 14.83], [3.04, 6.4, 14.83], [4.82, 4.32, 14.84], [6.93, 1.88, 14.84], [6.88, 8.68, 15.58], [3.34, 8.64, 15.61], [7.07, 4.29, 15.62], [0.75, 1.81, 16.1], [2.84, 4.45, 16.15], [1.91, 7.71, 16.69], [4.33, 5.71, 16.69], [5.95, 3.01, 16.7], [3.46, 1.95, 18.59], [5.47, 8.28, 18.6], [7.89, 6.27, 18.61], [6.57, 0.52, 19.14], [0.47, 3.16, 19.2], [2.34, 0.67, 19.68], [6.46, 5.34, 19.69], [2.92, 5.31, 19.72], [2.48, 3.09, 20.45], [4.59, 0.65, 20.46], [6.76, 7.58, 20.47], [0.67, 5.15, 20.47], [0.24, 2.93, 21.2], [4.89, 2.89, 21.24], [0.82, 7.56, 21.25], [2.68, 5.08, 21.72], [4.78, 7.71, 21.78], [3.46, 1.96, 22.31], [6.27, 8.97, 22.32], [7.89, 6.28, 22.33], [5.33, 5.27, 24.22], [6.95, 2.56, 24.18], [1.19, 0.5, 24.21], [0.27, 3.8, 24.72], [2.3, 6.4, 24.9], [4.22, 3.97, 25.3], [8.33, 8.61, 25.3], [4.78, 8.57, 25.38], [4.33, 6.37, 26.1], [6.48, 3.94, 26.03], [8.24, 1.85, 26.04], [2.54, 8.41, 26.11], [2.12, 6.22, 26.93], [6.75, 6.17, 26.88], [2.3, 1.82, 26.82], [4.51, 8.33, 27.44], [6.25, 1.98, 27.33], [5.26, 5.23, 27.97], [7.78, 3.24, 27.9], [1.16, 0.57, 27.93], [2.38, 7.81, 56.57], [0.64, 1.11, 55.97], [3.86, 0.98, 54.12], [2.71, 7.63, 52.58], [1.01, 0.92, 51.59], [2.71, 7.62, 49.66], [1.01, 0.91, 48.68], [3.76, 0.89, 47.05], [2.72, 7.63, 45.42], [1.01, 0.92, 44.44], [2.71, 7.62, 42.51], [1.01, 0.91, 41.53], [3.76, 0.89, 39.9], [2.72, 7.63, 38.27], [1.01, 0.92, 37.28], [2.71, 7.62, 35.36], [1.0, 0.9, 34.34], [4.36, 0.66, 32.25], [3.41, 7.39, 30.72], [1.55, 0.74, 30.57], [2.19, 3.3, 56.57], [0.83, 5.62, 55.97], [4.06, 5.48, 54.12], [2.52, 3.12, 52.58], [1.2, 5.43, 51.59], [2.52, 3.11, 49.66], [1.2, 5.42, 48.68], [3.96, 5.4, 47.05], [2.52, 3.12, 45.42], [1.2, 5.43, 44.44], [2.52, 3.11, 42.51], [1.2, 5.42, 41.53], [3.96, 5.4, 39.9], [2.52, 3.12, 38.27], [1.2, 5.43, 37.28], [2.52, 3.11, 35.36], [1.21, 5.43, 34.38], [4.75, 5.35, 32.45], [3.24, 2.94, 30.75], [1.78, 5.2, 31.38], [6.38, 5.56, 56.57], [5.02, 7.87, 55.97], [8.25, 7.74, 54.12], [6.71, 5.38, 52.58], [5.4, 7.68, 51.59], [6.71, 5.37, 49.66], [5.39, 7.67, 48.68], [8.15, 7.65, 47.05], [6.72, 5.38, 45.42], [5.4, 7.68, 44.44], [6.71, 5.37, 42.51], [5.39, 7.67, 41.53], [8.15, 7.65, 39.9], [6.72, 5.38, 38.27], [5.4, 7.68, 37.28], [6.71, 5.37, 35.36], [5.37, 7.68, 34.4], [7.95, 7.59, 33.0], [7.25, 5.09, 31.08], [6.02, 7.23, 29.78], [6.19, 1.05, 56.57], [4.83, 3.36, 55.97], [8.05, 3.23, 54.12], [6.52, 0.87, 52.58], [5.2, 3.17, 51.59], [6.52, 0.86, 49.66], [5.2, 3.16, 48.68], [7.96, 3.14, 47.05], [6.52, 0.87, 45.42], [5.2, 3.17, 44.44], [6.52, 0.86, 42.51], [5.2, 3.16, 41.53], [7.96, 3.14, 39.9], [6.52, 0.87, 38.27], [5.2, 3.17, 37.28], [6.52, 0.86, 35.36], [5.17, 3.15, 34.41], [7.61, 2.81, 32.84], [6.98, 0.46, 30.88], [5.86, 2.89, 29.94]], "largest_force_eV_per_A": 0.062}, "notes_on_the_results": {"warnings": ["The joined cell has rearranged, moving an atom of Mg in Mg₃Sb₂ by 1.4 Å, and another search could end elsewhere.", "Alone, the slab of Mg₃Sb₂ has rearranged, moving an atom of Mg by 1.2 Å. Its bare levels are that slab's, and the work is measured against it."]}, "run_times": ["structure search with the learned potential PET-MAD and D3 (160 atoms): 265 s on 16 vCPUs (Intel Xeon).", "r²SCAN+rVV10 potentials and edges of a bulk crystal in our DFT code, 2 runs (5 to 20 atoms): 9 to 10 s each on 16 vCPUs (AMD EPYC).", "HSE06 band edges of a bulk crystal in our DFT code, 2 runs (5 to 20 atoms): 8 to 15 s each on 16 vCPUs (AMD EPYC).", "r²SCAN+rVV10 relaxation of a slab in our DFT code, 3 runs (80 to 160 atoms): 28 to 460 s each on 16 vCPUs (AMD EPYC).", "r²SCAN+rVV10 single point of a slab in our DFT code, 3 runs (80 to 160 atoms): 44 to 475 s each on 16 vCPUs (AMD EPYC)."]}